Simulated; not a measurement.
{"material": "P6₃/mmc Ru(10-10) on F-43m GaP(100)", "family": "metals on semiconductors and insulators", "design": {"substrate": "GaP", "film": "Ru", "fit": 1}, "method": "One abrupt interface between two stoichiometric slabs in vacuum, at 0 K, with the film strained to the substrate. Indices are on the axes of each space group's standard setting. Each crystal was relaxed beforehand in r²SCAN+rVV10 in VASP. The learned potential PET-MAD ranked its faces and endings, and with D3 chose the arrangement, and but for magnetic metals and some other magnets set the film's thinning and inner displacements and each slab's far face, which DFT holds as they are. r²SCAN+rVV10 in our DFT code (PAW, 480 eV, dipole correction) relaxed up to 6 Å on each side of the interface, and the same atoms of each slab alone, for up to three pairs of endings. The values are those of the pair with the highest work of separation less the cost of its two cuts, which is the potential's less what the bare slabs gain in DFT. Band edges are those of the unstrained bulk crystals in HSE06, plus any spin–orbit shift from r²SCAN in VASP, lined up by the atoms' potentials in each slab's middle, and followed to the interface along any field there.", "check_against_measurements": {"summary": "The barriers were compared with published measurements on 249 pairs, whatever face was measured and with a pair's two barriers related by its measured gap, and were 0.45 eV off for electrons and 0.53 for holes (root mean square), with the largest misses on wide gaps. Their differences between two substrates under one metal beat predicting none, though for electrons only narrowly without the gaps of over 5 eV, but those between two metals on one substrate didn't: they were 0.44 eV off against 0.38, though 70% of those measured at 0.2 eV or more had the right sign. The works were compared with those of 62 pairs, mostly from liquid drops on ceramics or glass and then raised by 28% (the median by which the solid metals' calculated surface energies exceed their liquids' measured surface tensions), and were 0.76 J/m² too high on average, most of all on nitrides, SiC and diamond, and their differences were worse than predicting none (1.04 against 0.54 J/m²). The dipole is unchecked. Where two metals' barriers were calculated to differ by 0.65 eV or more, the measured difference was typically a third of that, so a ranking of metals is the calculation's, and may not hold in real contacts. The 25 electron barriers that were calculated at 0.6 eV or less, with 1.5 eV or more for holes, were 0.5 eV too low on average. About a fifth of the library was added after this comparison: most of its magnets, ordered alloys and semimetals, every crystal of over 24 atoms, and those with Pr, Nd or a noble gas. Eleven electron barriers with those metals, seven of them Cr's, were then 0.77 eV off, or 0.43 without Cr on BN, which was 2.2 eV too low. Three more were stopped unfinished.", "properties": {"electron barrier": {"bar": "missed, with an error in a change of substrate of 0.63 eV, against a bar of 0.40 and 1.31 for predicting no change", "least_change_taken_as_resolved": "0.65 eV"}, "hole barrier": {"bar": "missed, with an error in a change of substrate of 0.80 eV, against a bar of 0.40 and 1.71 for predicting no change", "least_change_taken_as_resolved": "0.8 eV"}}, "failed": {"a barrier's change between two metals on one substrate": "an error of 0.44 eV, against a bar of 0.40 and 0.38 for predicting no change", "work of separation": "an error in a change of 1.04 J/m², against a bar of 0.45 and 0.54 for predicting no change"}}, "known_limit": "Against measurements of liquid metals on crystals with a gap, this method's works of separation did worse than predicting no change. They are those of ideal, clean faces, and can be many times the measured ones, above all on diamond, SiC and nitrides. Our DFT code often warns that a k-mesh, which is shifted off Γ, lacks the crystal's symmetry. For 107 bulk crystals with that warning, the HSE06 gaps were within 0.1 eV of VASP's. Its effect on the slabs is untested.", "warnings": ["Nothing tests how far the two crystals would react in time, or whether this interface could be grown. Other faces, endings or oxygen contents can give very different values."], "caution": "Some of these results are doubtful; see the notes after them.", "substrate": {"formula": "GaP", "space_group": "F-43m", "lattice_lengths_A": [5.434, 5.434, 5.434], "face": "(100)", "cells_in_the_ending": 2, "outer_planes_before_relaxing": "P, Ga₂ at 1.4 Å, P₂ at 2.7 Å", "on_the_relaxed_bare_face": "each element's outermost atom lies at a depth of 0.0 Å for P and 1.5 Å for Ga", "hse06_gap_eV": 2.21, "r2scan_rvv10_gap_without_spin_orbit_coupling_eV": 1.79, "spin_orbit_coupling_included": true, "bare_ionisation_energy_eV": 6.15, "bare_electron_affinity_eV": 3.94}, "film": {"formula": "Ru", "space_group": "P6_3/mmc", "lattice_lengths_A": [2.699, 2.699, 4.267], "face": "(10-10)", "cells_in_the_ending": 1, "outer_planes_before_relaxing": "Ru, Ru at 0.8 Å, Ru at 2.3 Å", "note": "The lattice lengths are the unstrained crystal's, and the bare levels the strained film's.", "bare_work_function_eV": 4.84}, "fit": "8 cells of Ru(10-10) on 6 of GaP(100), with [1-210] along [001], in 88.6 Å² and 164 atoms; the film is strained by +0.7% and −4.5% in the plane and +1.4% along its normal", "values": {"electron_barrier_eV": 1.53, "hole_barrier_eV": 0.68, "work_of_separation_J_per_m2": 3.43, "shortest_distance_across_A": 2.28, "interface_dipole_eV": -0.62}, "standard_errors": {"work_of_separation_J_per_m2": 0.21, "electron_barrier_eV": 0.19, "hole_barrier_eV": 0.19, "interface_dipole_eV": 0.61, "shortest_distance_across_A": 0.01}, "definitions": {"electron_barrier_eV": "The substrate's conduction edge less the Fermi level.", "hole_barrier_eV": "The Fermi level less the substrate's valence edge.", "work_of_separation_J_per_m2": "The energy to part the interface into two relaxed slabs, with the film still strained.", "shortest_distance_across_A": "The shortest distance between an atom of the substrate and one of the film.", "interface_dipole_eV": "How far joining raises the film's levels against the substrate's, from where a common vacuum level puts them.", "standard_errors": "Rough allowances for tied endings, a field in a slab, charge in r²SCAN's bands or a semimetal's gap on the k-mesh. They aren't statistical, and leave out the method's own error."}, "search": ["the learned potential PET-MAD, with D3's dispersion, relaxed 32 placings of 2 pairs of endings, and has a work of separation of 3.31 J/m² for this one", "GaP(100) is made neutral by a partly filled outer plane, and ends, before relaxing and in 2 cells of its face, in P, Ga₂ at 1.4 Å, P₂ at 2.7 Å", "Ru ends, before relaxing and in one cell of its face, in Ru, Ru at 0.8 Å, Ru at 2.3 Å"], "other_endings": ["in the same DFT with GaP ending in Ga, P₂ at 1.4 Å, Ga₂ at 2.7 Å, which ranks 0.06 J/m² behind: electron barrier 1.16 eV, hole barrier 1.06 eV, dipole +0.60 eV and work of separation 3.02 J/m², with a bare ionisation energy of 5.30 eV for GaP and Ru–P nearest across (its joined cell's furthest atom, of P, moved 1.90 Å; less sure, for a rearranged joined cell and the start of a reaction or of mixing)", "another pair of endings ties with the first, in this ranking or in the potential's alone, so its values could have come first"], "bonding": "shortest distance across 2.28 Å (Ru–P, the film's atom first); contacts within 1.17 times their covalent radii and 0.7 Å of both atoms' shortest: Ru–P 13.5 per nm² at 2.28–2.44 Å, Ru–Ga 14.7 per nm² at 2.48–3.07 Å", "structure": {"cell_A": [[3.843, 3.843, 0.0], [-11.528, 11.528, 0.0], [0.0, 0.0, 43.2]], "symbols": "P Ga Ga P P Ga Ga P P Ga Ga P P Ga Ga P P Ga Ga P P Ga Ga P P Ga Ga P P Ga Ga P P Ga Ga P P Ga Ga P P Ga Ga P P Ga Ga P P Ga Ga P P Ga Ga P P Ga Ga P P Ga Ga P P Ga Ga P P Ga Ga P P Ga Ga P P Ga Ga P P Ga Ga P Ru Ru Ru Ru Ru Ru Ru Ru Ru Ru Ru Ru Ru Ru Ru Ru Ru Ru Ru Ru Ru Ru Ru Ru Ru Ru Ru Ru Ru Ru Ru Ru Ru Ru Ru Ru Ru Ru Ru Ru Ru Ru Ru Ru Ru Ru Ru Ru Ru Ru Ru Ru Ru Ru Ru Ru Ru Ru Ru Ru Ru Ru Ru Ru Ru Ru Ru Ru Ru Ru Ru Ru Ru Ru Ru Ru Ru Ru Ru Ru", "substrate_atoms": 84, "positions_from_the_learned_potential_A": [[-1.92, 3.83, 6.52], [-3.38, 3.84, 8.21], [-0.47, 3.84, 8.21], [-0.0, 5.76, 9.49], [0.0, 1.92, 9.49], [1.92, 1.95, 10.87], [1.92, 5.74, 10.87], [-1.92, 3.84, 12.21], [1.92, 3.84, 12.24], [-0.0, 0.0, 13.58], [0.0, 3.84, 13.58], [0.0, 5.76, 14.94], [0.0, 1.92, 14.94], [-1.92, 5.76, 16.3], [-1.92, 1.92, 16.3], [-1.92, 3.84, 17.66], [1.92, 3.84, 17.66], [-0.0, 0.0, 19.02], [0.0, 3.84, 19.02], [0.01, 5.77, 20.34], [0.05, 1.92, 20.34], [1.95, 1.97, 21.73], [-1.87, 1.96, 21.65], [-1.92, 3.9, 22.93], [1.87, 3.93, 23.06], [-0.03, 0.16, 24.36], [-0.07, 4.48, 24.37], [-0.56, 2.4, 25.49], [-5.76, 7.67, 6.52], [-7.22, 7.68, 8.21], [-4.31, 7.68, 8.21], [-3.84, 9.61, 9.49], [-3.84, 5.76, 9.49], [-1.92, 5.79, 10.87], [-1.92, 9.58, 10.87], [-5.77, 7.68, 12.21], [-1.92, 7.68, 12.24], [-3.84, 3.84, 13.58], [-3.84, 7.69, 13.58], [-3.84, 9.61, 14.94], [-3.84, 5.76, 14.94], [-5.76, 9.61, 16.3], [-5.76, 5.76, 16.3], [-5.76, 7.69, 17.66], [-1.92, 7.69, 17.66], [-3.84, 3.84, 19.02], [-3.84, 7.69, 19.02], [-3.88, 9.61, 20.4], [-3.89, 5.78, 20.31], [-1.98, 5.79, 21.6], [-5.76, 5.78, 21.71], [-5.81, 7.63, 23.16], [-1.9, 7.66, 22.98], [0.03, 7.32, 24.31], [-3.8, 7.86, 24.34], [-3.59, 5.6, 25.47], [-9.6, 11.52, 6.52], [-11.06, 11.53, 8.21], [-8.15, 11.53, 8.21], [-7.69, 13.45, 9.49], [-7.68, 9.61, 9.49], [-5.76, 9.63, 10.87], [-5.76, 13.42, 10.87], [-9.61, 11.53, 12.21], [-5.76, 11.53, 12.24], [-7.69, 7.69, 13.58], [-7.69, 11.53, 13.58], [-7.69, 13.45, 14.94], [-7.69, 9.61, 14.94], [-9.61, 13.45, 16.3], [-5.76, 13.45, 16.3], [-9.61, 11.53, 17.66], [-5.76, 11.53, 17.66], [-7.69, 7.69, 19.02], [-7.69, 11.53, 19.02], [-7.65, 13.43, 20.4], [-7.7, 9.6, 20.43], [-5.79, 9.57, 21.83], [-5.76, 13.34, 21.84], [-9.62, 11.53, 23.05], [-5.68, 11.42, 23.35], [-3.58, 10.92, 24.83], [-7.85, 10.97, 24.43], [-7.43, 13.32, 25.4], [-10.24, 10.29, 36.68], [2.73, 3.08, 35.97], [-7.36, 13.17, 34.43], [1.77, 2.12, 33.64], [-10.24, 10.29, 32.06], [2.73, 3.08, 31.28], [-7.35, 13.16, 29.69], [1.78, 2.11, 28.92], [-10.14, 10.16, 27.36], [2.74, 3.07, 26.66], [-7.35, 7.41, 36.68], [-5.91, 11.73, 35.97], [-4.47, 10.29, 34.43], [-6.88, 10.77, 33.64], [-7.36, 7.4, 32.06], [-5.92, 11.73, 31.28], [-4.48, 10.28, 29.71], [-6.88, 10.76, 28.98], [-3.6, 11.27, 27.39], [-5.82, 11.72, 25.89], [-4.47, 4.52, 36.68], [-3.03, 8.84, 35.97], [-1.59, 7.4, 34.43], [-3.99, 7.88, 33.64], [-4.48, 4.52, 32.06], [-3.04, 8.85, 31.28], [-1.6, 7.41, 29.74], [-3.99, 7.91, 28.89], [-0.72, 8.35, 27.34], [-3.12, 8.95, 26.46], [-1.59, 1.64, 36.68], [-0.15, 5.96, 35.97], [1.29, 4.52, 34.43], [-1.11, 5.0, 33.64], [-1.59, 1.64, 32.06], [-0.15, 5.96, 31.27], [1.29, 4.51, 29.74], [-1.1, 5.02, 28.9], [2.19, 5.46, 27.38], [-0.15, 5.96, 26.42], [-8.32, 12.21, 36.68], [0.81, 1.16, 35.97], [-9.28, 11.25, 34.43], [-0.15, 0.2, 33.64], [-8.32, 12.21, 32.06], [0.8, 1.16, 31.27], [-9.29, 11.25, 29.73], [-0.14, 0.17, 28.9], [-8.22, 12.12, 27.33], [0.86, 1.08, 26.68], [-5.43, 9.33, 36.68], [-7.84, 9.81, 35.97], [-6.4, 8.36, 34.43], [-8.8, 8.85, 33.64], [-5.44, 9.33, 32.06], [-7.83, 9.8, 31.26], [-6.38, 8.36, 29.68], [-8.79, 8.84, 29.0], [-5.45, 9.45, 27.36], [-7.76, 9.75, 26.53], [-2.55, 6.45, 36.68], [-4.95, 6.92, 35.97], [-3.51, 5.48, 34.43], [-5.92, 5.96, 33.64], [-2.55, 6.44, 32.06], [-4.95, 6.92, 31.26], [-3.51, 5.49, 29.65], [-5.93, 5.97, 28.92], [-2.51, 6.51, 27.34], [-5.02, 7.01, 26.64], [0.33, 3.56, 36.68], [-2.07, 4.04, 35.97], [-0.63, 2.6, 34.43], [-3.03, 3.08, 33.64], [0.33, 3.56, 32.06], [-2.08, 4.04, 31.25], [-0.64, 2.6, 29.66], [-3.07, 3.08, 28.89], [0.33, 3.57, 27.36], [-2.1, 4.05, 26.54]], "relaxed_positions_A": [[-1.92, 3.83, 6.52], [-3.38, 3.84, 8.21], [-0.47, 3.84, 8.21], [-0.0, 5.76, 9.49], [0.0, 1.92, 9.49], [1.92, 1.95, 10.87], [1.92, 5.74, 10.87], [-1.92, 3.84, 12.21], [1.92, 3.84, 12.24], [0.0, 0.0, 13.58], [0.0, 3.84, 13.58], [0.0, 5.76, 14.94], [0.0, 1.92, 14.94], [-1.92, 5.76, 16.3], [-1.92, 1.92, 16.3], [-1.92, 3.84, 17.66], [1.92, 3.84, 17.66], [0.0, 0.0, 19.02], [0.0, 3.84, 19.02], [0.01, 5.77, 20.36], [0.06, 1.91, 20.36], [1.95, 1.93, 21.79], [-1.86, 1.93, 21.69], [-1.91, 3.9, 22.95], [1.91, 3.91, 23.13], [0.04, 0.09, 24.44], [-0.06, 4.48, 24.42], [-0.68, 2.43, 25.53], [-5.76, 7.67, 6.52], [-7.22, 7.68, 8.21], [-4.31, 7.68, 8.21], [-3.84, 9.61, 9.49], [-3.84, 5.76, 9.49], [-1.92, 5.79, 10.87], [-1.92, 9.58, 10.87], [-5.77, 7.68, 12.21], [-1.92, 7.68, 12.24], [-3.84, 3.84, 13.58], [-3.84, 7.69, 13.58], [-3.84, 9.61, 14.94], [-3.84, 5.76, 14.94], [-5.76, 9.61, 16.3], [-5.76, 5.76, 16.3], [-5.76, 7.69, 17.66], [-1.92, 7.69, 17.66], [-3.84, 3.84, 19.02], [-3.84, 7.69, 19.02], [-3.83, 9.6, 20.37], [-3.89, 5.78, 20.33], [-1.98, 5.8, 21.64], [-5.76, 5.79, 21.76], [-5.82, 7.7, 23.17], [-1.91, 7.68, 23.05], [0.04, 7.3, 24.35], [-3.84, 7.92, 24.39], [-3.57, 5.6, 25.5], [-9.6, 11.52, 6.52], [-11.06, 11.53, 8.21], [-8.15, 11.53, 8.21], [-7.69, 13.45, 9.49], [-7.68, 9.61, 9.49], [-5.76, 9.63, 10.87], [-5.76, 13.42, 10.87], [-9.61, 11.53, 12.21], [-5.76, 11.53, 12.24], [-7.69, 7.69, 13.58], [-7.69, 11.53, 13.58], [-7.69, 13.45, 14.94], [-7.69, 9.61, 14.94], [-9.61, 13.45, 16.3], [-5.76, 13.45, 16.3], [-9.61, 11.53, 17.66], [-5.76, 11.53, 17.66], [-7.69, 7.69, 19.02], [-7.69, 11.53, 19.02], [-7.67, 13.44, 20.4], [-7.69, 9.6, 20.39], [-5.75, 9.58, 21.73], [-5.77, 13.37, 21.79], [-9.55, 11.49, 23.11], [-5.64, 11.42, 23.17], [-3.75, 11.54, 24.82], [-7.62, 10.97, 24.42], [-7.42, 13.22, 25.5], [-10.28, 10.29, 36.76], [2.69, 3.08, 36.05], [-7.4, 13.16, 34.51], [1.72, 2.12, 33.72], [-10.29, 10.28, 32.14], [2.69, 3.08, 31.35], [-7.4, 13.16, 29.74], [1.73, 2.12, 29.0], [-10.21, 10.25, 27.42], [2.69, 3.05, 26.7], [-7.4, 7.4, 36.76], [-5.96, 11.72, 36.05], [-4.52, 10.28, 34.51], [-6.92, 10.76, 33.72], [-7.4, 7.4, 32.14], [-5.97, 11.72, 31.34], [-4.51, 10.28, 29.76], [-6.93, 10.76, 28.99], [-3.57, 11.23, 27.47], [-5.94, 11.68, 26.58], [-4.52, 4.52, 36.76], [-3.08, 8.84, 36.05], [-1.64, 7.4, 34.51], [-4.04, 7.88, 33.72], [-4.52, 4.52, 32.14], [-3.08, 8.84, 31.36], [-1.64, 7.4, 29.79], [-4.02, 7.89, 28.98], [-0.75, 8.37, 27.38], [-3.16, 8.97, 26.53], [-1.64, 1.64, 36.76], [-0.2, 5.96, 36.05], [1.24, 4.52, 34.51], [-1.16, 5.0, 33.72], [-1.64, 1.64, 32.14], [-0.2, 5.96, 31.36], [1.23, 4.53, 29.79], [-1.15, 5.02, 28.95], [2.14, 5.45, 27.44], [-0.21, 5.96, 26.48], [-8.36, 12.21, 36.76], [0.76, 1.16, 36.05], [-9.32, 11.24, 34.51], [-0.2, 0.2, 33.72], [-8.36, 12.21, 32.14], [0.75, 1.16, 31.35], [-9.32, 11.24, 29.79], [-0.2, 0.18, 28.96], [-8.36, 12.14, 27.42], [0.77, 1.12, 26.71], [-5.48, 9.32, 36.76], [-7.88, 9.8, 36.05], [-6.44, 8.36, 34.51], [-8.84, 8.84, 33.72], [-5.48, 9.32, 32.14], [-7.88, 9.8, 31.35], [-6.44, 8.37, 29.76], [-8.84, 8.84, 28.99], [-5.49, 9.33, 27.45], [-7.81, 9.71, 26.55], [-2.6, 6.44, 36.76], [-5.0, 6.92, 36.05], [-3.56, 5.48, 34.51], [-5.96, 5.96, 33.72], [-2.6, 6.44, 32.14], [-4.99, 6.92, 31.33], [-3.55, 5.49, 29.72], [-5.95, 5.96, 29.01], [-2.56, 6.52, 27.4], [-5.03, 6.98, 26.65], [0.28, 3.56, 36.76], [-2.12, 4.04, 36.05], [-0.68, 2.6, 34.51], [-3.08, 3.08, 33.72], [0.28, 3.56, 32.14], [-2.12, 4.04, 31.32], [-0.68, 2.59, 29.72], [-3.12, 3.08, 28.95], [0.3, 3.57, 27.42], [-2.14, 4.05, 26.63]], "largest_force_eV_per_A": 0.042}, "notes_on_the_results": {"warnings": ["The slab of GaP carries a field, by which its levels are put 0.23 eV higher at the interface than in its middle. The values are less sure for that.", "Alone, the slab of GaP has states deep in its gap, as a face that isn't fully reconstructed does. Its bare levels, the dipole and the work may therefore be far from a real surface's, and so may the line-up where the crystals hardly bond.", "The joined cell has rearranged, moving an atom of P in GaP by 3.6 Å, and another search could end elsewhere.", "Alone, the slab of GaP has rearranged, moving an atom of P by 3.9 Å. Its bare levels are that slab's, and the work is measured against it."]}, "run_times": ["structure search with the learned potential PET-MAD and D3 (164 atoms): 287 s on 16 vCPUs (Intel Xeon).", "r²SCAN+rVV10 potentials and edges of a bulk crystal in our DFT code (2 atoms): 3 s on 16 vCPUs (AMD EPYC).", "HSE06 band edges of a bulk crystal in our DFT code (2 atoms): 8 s on 16 vCPUs (Intel Xeon).", "r²SCAN+rVV10 relaxation of a slab in our DFT code, 5 runs (80 to 164 atoms): 92 to 1,102 s each on 16 vCPUs (AMD EPYC, Intel Xeon).", "r²SCAN+rVV10 single point of a slab in our DFT code, 5 runs (80 to 164 atoms): 59 to 526 s each on 16 vCPUs (AMD EPYC)."]}